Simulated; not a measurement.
{"series": "Thermal ALD from Co(acac)3 and SiH3CH3", "what_changes": "the film or its face", "about": "These values are gathered from the members' own records, and the series may have further members that aren't given here. A pair of members is compared in the methods that have both. The methods disagree on it if two put it in opposite orders, each by more than any stated margin, and it's otherwise too close to tell if one is within that margin. Signs are counted likewise. A percentage is null where the mean size is within the margin. Agreement between methods doesn't show that they're right.", "quantities": [{"quantity": "the lowest temperature at which one dose of the precursor by itself leaves a C atom a nm² in broken ligands, in K", "methods_and_checks": ["Our own mean-field simulations of thermal ALD on one face of the film, every 25 °C from 50 to 650 °C, with rate constants from plane-wave DFT: rev-vdW-DF2's structures and vibrations, and each functional's single points. Doses are 10 Pa of the precursor for 2 s and 100 Pa of each co-reactant for 10 s. optB88-vdW is close kin to rev-vdW-DF2, and RPBE has no dispersion, which can give a molecule a false barrier to landing. The model has only the film's own surface and buries free carbon only where a quantity says so, so it can miss the decomposition that ends a real window. It assumes that by-products never return, so that an uphill cycle can run, that a dose of Si or B limits itself, and that just one layer of a compound film can react in a cycle, and mixes freely. It also assumes that H and a co-reactant's own species don't crowd the precursor's, though in DFT's layers they do. Many windows rest on that, so a note gives rev-vdW-DF2's value with shared crowding where it differs. Each cycle has its own list of steps, whose choice can change a carbon-bearing precursor's growth hundreds of times, and decide whether there is any. A full layer can jam, since a step's products need their whole size in it, which can give a false lack of growth. Growth can be very sensitive to those sizes: making one residue 7% smaller cut one cycle's a hundredfold, and giving fragments that differ only in H their own sizes, in place of one, moved some onsets by over 200 K, in several functionals alike. Growth counts as the film's where it's near its composition, the precursor doesn't go on depositing with its residues, and no one foreign solid stays favoured, with over one atom a nm² of its foreign elements on the face, through all the doses (in unlimited growth, the precursor's) of the last cycle, or of most of the last ones where they swing. One usually is after some dose, so a real film may be impure. Growth doesn't count as self-limited where a longer dose of the precursor, or of a co-reactant with Al or Zn, was found to raise the deposit steeply, to several layers. All four functionals put every checked deposition from a halide, a carbonyl or RuO4 too far uphill, by about half of its enthalpy's mean size, so a lack of growth, or etching, may be false even where they agree. This model missed our pass mark against published processes (70% of each outcome right, and temperatures within 50 K, better than guessing their median and 75% in order). So did an earlier version, whose cases guided its changes. It ran at its own doses, on flat faces, and is fitted to no case, but wasn't built blind to any. Growth counted, self-limited or not, at any temperature that the paper tried, unless one foreign solid stayed favoured. The figures are rev-vdW-DF2's. Its new cases are too few for a pass. Of 6 processes that grew the metal, it grew it in 3, but all of those are just old cases with one more dose. In 6 that grew an oxide or a nitride, it grew no metal, but nothing else either. For 7 precursors, its temperatures of decomposition were a mean 219 K from the published ones (42% of the absolute temperature; +162 K with its sign), or 120 K (23%; +40 K) if their carbon can become graphite, against 85 K for guessing their median. Many of the published ones are only upper bounds, and one is disputed. On the old cases, which are no test of the changes, it grew the metal in 19 of the 24 that did (RPBE in 4, and rev-vdW-DF2 in 2 if every adsorbate crowds every other), and wrongly in 3 of the 11 that didn't. It was off by 78 K (16%; +58 K) in 18 lowest reported temperatures of growth, against 47 K for guessing, and by 267 K (50%; +255 K) in 8 of decomposition, or 126 K (24%; +37 K) with graphite, against 86 K. Temperatures outside 50 to 650 °C count as those ends, and without graphite 9 of the 15 precursors didn't decompose below 650 °C. Most of the processes that grew the metal burn the ligands of Ru, Rh or Ir, and none confirms the model's growth from a chloride, or of a silicide or an aluminide. The model also missed our pass mark on published processes for Co, Cu, Ni, Pt, W and four nitrides, with no silicide or aluminide among them. They were listed beforehand, but the model was then changed after runs on closely related cycles, and a few weren't calculated. In rev-vdW-DF2 it grew the metal in 13 of 15 that did (7 if every adsorbate crowds every other, and 4 in RPBE), though two of those were only a Cu precursor's own decomposition. The count stayed at 13 until more of nitrogen's steps were added, which made it 14, but that came after these results had been seen, so the gain is no test. It grew the metal in just 2 of 12 more that had been set aside as poorer tests. It grew a conducting nitride in 2 of 10 that did, and only from 450 °C. Of 28 that gave an oxide, another nitride or nothing, it wrongly grew the conductor in 11 (4 with that crowding), and nothing in 14. With O₂ or O₃ as the only co-reactant, all 12 processes of Co, Cu, Ni and W really gave oxides, but it gave the metal in 7. It was off by a mean 122 K (23% of the absolute temperature; +89 K with its sign) in 11 lowest reported temperatures of growth, most of all on the nitrides, against 79 K for guessing their median. In 11 temperatures of decomposition, many only bounds and none on Cu or Ni, it was off by 264 K (51%; +264 K), or 135 K (26%; +84 K) with graphite, against 66 K. Those figures count as 650 °C the 2 that didn't grow below that, and the 7 that didn't decompose (1 with graphite)."], "members": [{"member": "CoSi(100)", "note": "None up to 923 K in RPBE. Perhaps lower in rev-vdW-DF2, r²SCAN+rVV10 and optB88-vdW. The precursor's carbon has no sink in the model's main runs, so any that stays shuts the face, and limits the growth by assumption. A lack of deposition by the precursor alone, or a window's upper end, is therefore no sign that it's stable. In the other limit, if its carbon can also become graphite with no barrier, which may be too easy, the precursor alone first goes on depositing at 325 °C in rev-vdW-DF2. Only bare C atoms and chains become graphite, so any other fragments can jam the face, and delay that by over 100 K.", "rev-vdW-DF2": 323.0, "r²SCAN+rVV10": 323.0, "optB88-vdW": 323.0}, {"member": "CoSi₂(110)", "note": "None up to 923 K in RPBE. Perhaps lower in rev-vdW-DF2, r²SCAN+rVV10 and optB88-vdW. The precursor's carbon has no sink in the model's main runs, so any that stays shuts the face, and limits the growth by assumption. A lack of deposition by the precursor alone, or a window's upper end, is therefore no sign that it's stable. In the other limit, if its carbon can also become graphite with no barrier, which may be too easy, the precursor alone still stops up to 650 °C in rev-vdW-DF2. Other residues, or fragments that don't reach bare C, can still shut the face, so that is no sign of stability either.", "rev-vdW-DF2": 323.0, "r²SCAN+rVV10": 323.0, "optB88-vdW": 323.0}, {"member": "CoSi₂(111)", "note": "None up to 923 K in RPBE. Perhaps lower in rev-vdW-DF2, r²SCAN+rVV10 and optB88-vdW. Any metal from the precursor by itself grows at this compound face's rates, though it would soon cover the face, so such growth may be false. The precursor's carbon has no sink in the model's main runs, so any that stays shuts the face, and limits the growth by assumption. A lack of deposition by the precursor alone, or a window's upper end, is therefore no sign that it's stable. In the other limit, if its carbon can also become graphite with no barrier, which may be too easy, the precursor alone still stops up to 650 °C in rev-vdW-DF2. Other residues, or fragments that don't reach bare C, can still shut the face, so that is no sign of stability either.", "rev-vdW-DF2": 323.0, "r²SCAN+rVV10": 323.0, "optB88-vdW": 323.0}], "agreement": {"margin": 25.0, "all methods": {"on_each_member's_sign": {"agree": 3, "disagree": 0}, "on_each_pair's_order": {"agree": 0, "disagree": 0, "too_close_to_tell": 3}}, "r²SCAN+rVV10 against rev-vdW-DF2": {"on_each_member's_sign": {"agree": 3, "disagree": 0}, "on_each_pair's_order": {"agree": 0, "disagree": 0, "too_close_to_tell": 3}, "mean_difference": 0.0, "mean_absolute_difference_as_percent_of_the_mean_size": 0.0, "mean_absolute_difference_in_changes_between_members_as_percent_of_their_mean_size": null}, "optB88-vdW against rev-vdW-DF2": {"on_each_member's_sign": {"agree": 3, "disagree": 0}, "on_each_pair's_order": {"agree": 0, "disagree": 0, "too_close_to_tell": 3}, "mean_difference": 0.0, "mean_absolute_difference_as_percent_of_the_mean_size": 0.0, "mean_absolute_difference_in_changes_between_members_as_percent_of_their_mean_size": null}}}, {"quantity": "the width of the film's window of self-limited growth up to 400 °C, in K (25 for each temperature in it)", "methods_and_checks": ["Our own mean-field simulations of thermal ALD on one face of the film, every 25 °C from 50 to 650 °C, with rate constants from plane-wave DFT: rev-vdW-DF2's structures and vibrations, and each functional's single points. Doses are 10 Pa of the precursor for 2 s and 100 Pa of each co-reactant for 10 s. optB88-vdW is close kin to rev-vdW-DF2, and RPBE has no dispersion, which can give a molecule a false barrier to landing. The model has only the film's own surface and buries free carbon only where a quantity says so, so it can miss the decomposition that ends a real window. It assumes that by-products never return, so that an uphill cycle can run, that a dose of Si or B limits itself, and that just one layer of a compound film can react in a cycle, and mixes freely. It also assumes that H and a co-reactant's own species don't crowd the precursor's, though in DFT's layers they do. Many windows rest on that, so a note gives rev-vdW-DF2's value with shared crowding where it differs. Each cycle has its own list of steps, whose choice can change a carbon-bearing precursor's growth hundreds of times, and decide whether there is any. A full layer can jam, since a step's products need their whole size in it, which can give a false lack of growth. Growth can be very sensitive to those sizes: making one residue 7% smaller cut one cycle's a hundredfold, and giving fragments that differ only in H their own sizes, in place of one, moved some onsets by over 200 K, in several functionals alike. Growth counts as the film's where it's near its composition, the precursor doesn't go on depositing with its residues, and no one foreign solid stays favoured, with over one atom a nm² of its foreign elements on the face, through all the doses (in unlimited growth, the precursor's) of the last cycle, or of most of the last ones where they swing. One usually is after some dose, so a real film may be impure. Growth doesn't count as self-limited where a longer dose of the precursor, or of a co-reactant with Al or Zn, was found to raise the deposit steeply, to several layers. All four functionals put every checked deposition from a halide, a carbonyl or RuO4 too far uphill, by about half of its enthalpy's mean size, so a lack of growth, or etching, may be false even where they agree. This model missed our pass mark against published processes (70% of each outcome right, and temperatures within 50 K, better than guessing their median and 75% in order). So did an earlier version, whose cases guided its changes. It ran at its own doses, on flat faces, and is fitted to no case, but wasn't built blind to any. Growth counted, self-limited or not, at any temperature that the paper tried, unless one foreign solid stayed favoured. The figures are rev-vdW-DF2's. Its new cases are too few for a pass. Of 6 processes that grew the metal, it grew it in 3, but all of those are just old cases with one more dose. In 6 that grew an oxide or a nitride, it grew no metal, but nothing else either. For 7 precursors, its temperatures of decomposition were a mean 219 K from the published ones (42% of the absolute temperature; +162 K with its sign), or 120 K (23%; +40 K) if their carbon can become graphite, against 85 K for guessing their median. Many of the published ones are only upper bounds, and one is disputed. On the old cases, which are no test of the changes, it grew the metal in 19 of the 24 that did (RPBE in 4, and rev-vdW-DF2 in 2 if every adsorbate crowds every other), and wrongly in 3 of the 11 that didn't. It was off by 78 K (16%; +58 K) in 18 lowest reported temperatures of growth, against 47 K for guessing, and by 267 K (50%; +255 K) in 8 of decomposition, or 126 K (24%; +37 K) with graphite, against 86 K. Temperatures outside 50 to 650 °C count as those ends, and without graphite 9 of the 15 precursors didn't decompose below 650 °C. Most of the processes that grew the metal burn the ligands of Ru, Rh or Ir, and none confirms the model's growth from a chloride, or of a silicide or an aluminide. The model also missed our pass mark on published processes for Co, Cu, Ni, Pt, W and four nitrides, with no silicide or aluminide among them. They were listed beforehand, but the model was then changed after runs on closely related cycles, and a few weren't calculated. In rev-vdW-DF2 it grew the metal in 13 of 15 that did (7 if every adsorbate crowds every other, and 4 in RPBE), though two of those were only a Cu precursor's own decomposition. The count stayed at 13 until more of nitrogen's steps were added, which made it 14, but that came after these results had been seen, so the gain is no test. It grew the metal in just 2 of 12 more that had been set aside as poorer tests. It grew a conducting nitride in 2 of 10 that did, and only from 450 °C. Of 28 that gave an oxide, another nitride or nothing, it wrongly grew the conductor in 11 (4 with that crowding), and nothing in 14. With O₂ or O₃ as the only co-reactant, all 12 processes of Co, Cu, Ni and W really gave oxides, but it gave the metal in 7. It was off by a mean 122 K (23% of the absolute temperature; +89 K with its sign) in 11 lowest reported temperatures of growth, most of all on the nitrides, against 79 K for guessing their median. In 11 temperatures of decomposition, many only bounds and none on Cu or Ni, it was off by 264 K (51%; +264 K), or 135 K (26%; +84 K) with graphite, against 66 K. Those figures count as 650 °C the 2 that didn't grow below that, and the 7 that didn't decompose (1 with graphite)."], "members": [{"member": "CoSi(100)", "note": "The precursor's carbon has no sink in the model's main runs, so any that stays shuts the face, and limits the growth by assumption. A lack of deposition by the precursor alone, or a window's upper end, is therefore no sign that it's stable. In the other limit, if its carbon can also become graphite with no barrier, which may be too easy, the precursor alone first goes on depositing at 325 °C in rev-vdW-DF2. Only bare C atoms and chains become graphite, so any other fragments can jam the face, and delay that by over 100 K.", "rev-vdW-DF2": 0.0, "r²SCAN+rVV10": 0.0, "optB88-vdW": 0.0, "RPBE": 0.0}, {"member": "CoSi₂(110)", "note": "The precursor's carbon has no sink in the model's main runs, so any that stays shuts the face, and limits the growth by assumption. A lack of deposition by the precursor alone, or a window's upper end, is therefore no sign that it's stable. In the other limit, if its carbon can also become graphite with no barrier, which may be too easy, the precursor alone still stops up to 650 °C in rev-vdW-DF2. Other residues, or fragments that don't reach bare C, can still shut the face, so that is no sign of stability either.", "rev-vdW-DF2": 0.0, "r²SCAN+rVV10": 0.0, "optB88-vdW": 0.0, "RPBE": 0.0}, {"member": "CoSi₂(111)", "note": "Any metal from the precursor by itself grows at this compound face's rates, though it would soon cover the face, so such growth may be false. The precursor's carbon has no sink in the model's main runs, so any that stays shuts the face, and limits the growth by assumption. A lack of deposition by the precursor alone, or a window's upper end, is therefore no sign that it's stable. In the other limit, if its carbon can also become graphite with no barrier, which may be too easy, the precursor alone still stops up to 650 °C in rev-vdW-DF2. Other residues, or fragments that don't reach bare C, can still shut the face, so that is no sign of stability either.", "rev-vdW-DF2": 0.0, "r²SCAN+rVV10": 0.0, "optB88-vdW": 0.0, "RPBE": 0.0}], "agreement": {"margin": 25.0, "all methods but RPBE": {"on_each_member's_sign": {"agree": 0, "disagree": 0, "too_close_to_tell": 3}, "on_each_pair's_order": {"agree": 0, "disagree": 0, "too_close_to_tell": 3}}, "all methods": {"on_each_member's_sign": {"agree": 0, "disagree": 0, "too_close_to_tell": 3}, "on_each_pair's_order": {"agree": 0, "disagree": 0, "too_close_to_tell": 3}}, "r²SCAN+rVV10 against rev-vdW-DF2": {"on_each_member's_sign": {"agree": 0, "disagree": 0, "too_close_to_tell": 3}, "on_each_pair's_order": {"agree": 0, "disagree": 0, "too_close_to_tell": 3}, "mean_difference": 0.0, "mean_absolute_difference_as_percent_of_the_mean_size": null, "mean_absolute_difference_in_changes_between_members_as_percent_of_their_mean_size": null}, "optB88-vdW against rev-vdW-DF2": {"on_each_member's_sign": {"agree": 0, "disagree": 0, "too_close_to_tell": 3}, "on_each_pair's_order": {"agree": 0, "disagree": 0, "too_close_to_tell": 3}, "mean_difference": 0.0, "mean_absolute_difference_as_percent_of_the_mean_size": null, "mean_absolute_difference_in_changes_between_members_as_percent_of_their_mean_size": null}, "RPBE against rev-vdW-DF2": {"on_each_member's_sign": {"agree": 0, "disagree": 0, "too_close_to_tell": 3}, "on_each_pair's_order": {"agree": 0, "disagree": 0, "too_close_to_tell": 3}, "mean_difference": 0.0, "mean_absolute_difference_as_percent_of_the_mean_size": null, "mean_absolute_difference_in_changes_between_members_as_percent_of_their_mean_size": null}}}]}